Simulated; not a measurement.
{"material": "P6₃/mmc V₂AlC(0001) on R-3m CuRhO₂(11-20)", "family": "metals on semiconductors and insulators", "design": {"substrate": "CuRhO2", "film": "V2AlC", "fit": 1}, "method": "One abrupt interface between two stoichiometric slabs in vacuum, at 0 K, with the film strained to the substrate. Indices are on the axes of each space group's standard setting. Each crystal was relaxed beforehand in r²SCAN+rVV10 in VASP. The learned potential PET-MAD ranked its faces and endings, and with D3 chose the arrangement, and but for magnetic metals and some other magnets set the film's thinning and inner displacements and each slab's far face, which DFT holds as they are. r²SCAN+rVV10 in our DFT code (PAW, 480 eV, dipole correction) relaxed up to 6 Å on each side of the interface, and the same atoms of each slab alone, for up to three pairs of endings. The values are those of the pair with the highest work of separation less the cost of its two cuts, which is the potential's less what the bare slabs gain in DFT. Band edges are those of the unstrained bulk crystals in HSE06, plus any spin–orbit shift from r²SCAN in VASP, lined up by the atoms' potentials in each slab's middle, and followed to the interface along any field there.", "check_against_measurements": {"summary": "The barriers were compared with published measurements on 249 pairs, whatever face was measured and with a pair's two barriers related by its measured gap, and were 0.45 eV off for electrons and 0.53 for holes (root mean square), with the largest misses on wide gaps. Their differences between two substrates under one metal beat predicting none, though for electrons only narrowly without the gaps of over 5 eV, but those between two metals on one substrate didn't: they were 0.44 eV off against 0.38, though 70% of those measured at 0.2 eV or more had the right sign. The works were compared with those of 62 pairs, mostly from liquid drops on ceramics or glass and then raised by 28% (the median by which the solid metals' calculated surface energies exceed their liquids' measured surface tensions), and were 0.76 J/m² too high on average, most of all on nitrides, SiC and diamond, and their differences were worse than predicting none (1.04 against 0.54 J/m²). The dipole is unchecked. Where two metals' barriers were calculated to differ by 0.65 eV or more, the measured difference was typically a third of that, so a ranking of metals is the calculation's, and may not hold in real contacts. The 25 electron barriers that were calculated at 0.6 eV or less, with 1.5 eV or more for holes, were 0.5 eV too low on average. About a fifth of the library was added after this comparison: most of its magnets, ordered alloys and semimetals, every crystal of over 24 atoms, and those with Pr, Nd or a noble gas. Eleven electron barriers with those metals, seven of them Cr's, were then 0.77 eV off, or 0.43 without Cr on BN, which was 2.2 eV too low. Three more were stopped unfinished.", "properties": {"electron barrier": {"bar": "missed, with an error in a change of substrate of 0.63 eV, against a bar of 0.40 and 1.31 for predicting no change", "least_change_taken_as_resolved": "0.65 eV"}, "hole barrier": {"bar": "missed, with an error in a change of substrate of 0.80 eV, against a bar of 0.40 and 1.71 for predicting no change", "least_change_taken_as_resolved": "0.8 eV"}}, "failed": {"a barrier's change between two metals on one substrate": "an error of 0.44 eV, against a bar of 0.40 and 0.38 for predicting no change", "work of separation": "an error in a change of 1.04 J/m², against a bar of 0.45 and 0.54 for predicting no change"}}, "known_limit": "Against measurements of liquid metals on crystals with a gap, this method's works of separation did worse than predicting no change. They are those of ideal, clean faces, and can be many times the measured ones, above all on diamond, SiC and nitrides. Our DFT code often warns that a k-mesh, which is shifted off Γ, lacks the crystal's symmetry. For 107 bulk crystals with that warning, the HSE06 gaps were within 0.1 eV of VASP's. Its effect on the slabs is untested.", "warnings": ["Nothing tests how far the two crystals would react in time, or whether this interface could be grown. Other faces, endings or oxygen contents can give very different values."], "caution": "Some of these results are doubtful; see the notes after them.", "substrate": {"formula": "CuRhO2", "space_group": "R-3m", "lattice_lengths_A": [3.072, 3.072, 17.074], "face": "(11-20)", "cells_in_the_ending": 1, "outer_planes_before_relaxing": "CuRhO₂, CuRhO₂ at 1.5 Å", "on_the_relaxed_bare_face": "each element's outermost atom lies at a depth of 0.0 Å for Rh, 0.0 Å for O and 0.3 Å for Cu", "hse06_gap_eV": 2.29, "r2scan_rvv10_gap_without_spin_orbit_coupling_eV": 1.0, "spin_orbit_coupling_included": true, "bare_ionisation_energy_eV": 5.72, "bare_electron_affinity_eV": 3.42}, "film": {"formula": "V2AlC", "space_group": "P6_3/mmc", "lattice_lengths_A": [2.88, 2.88, 13.097], "face": "(0001)", "cells_in_the_ending": 1, "outer_planes_before_relaxing": "V, C at 1.1 Å, V at 2.3 Å", "on_the_relaxed_bare_face": "each element's outermost atom lies at a depth of 0.0 Å for V, 1.0 Å for C and 4.3 Å for Al", "note": "The lattice lengths are the unstrained crystal's, and the bare levels the strained film's.", "bare_work_function_eV": 4.82}, "fit": "8 cells of V₂AlC(0001) on 2 of CuRhO₂(11-20), with [11-20] along [1-10-1], in 60.6 Å² and 184 atoms; the film is strained by +3.9% and +1.4% in the plane and −1.7% along its normal", "values": {"electron_barrier_eV": 1.18, "hole_barrier_eV": 1.11, "work_of_separation_J_per_m2": 4.82, "shortest_distance_across_A": 1.78, "interface_dipole_eV": 0.21}, "standard_errors": {}, "definitions": {"electron_barrier_eV": "The substrate's conduction edge less the Fermi level.", "hole_barrier_eV": "The Fermi level less the substrate's valence edge.", "work_of_separation_J_per_m2": "The energy to part the interface into two relaxed slabs, with the film still strained.", "shortest_distance_across_A": "The shortest distance between an atom of the substrate and one of the film.", "interface_dipole_eV": "How far joining raises the film's levels against the substrate's, from where a common vacuum level puts them."}, "search": ["the learned potential PET-MAD, with D3's dispersion, relaxed 32 placings of 2 pairs of endings, and has a work of separation of 5.24 J/m² for this one", "CuRhO₂ ends, before relaxing and in one cell of its face, in CuRhO₂, CuRhO₂ at 1.5 Å", "V₂AlC ends, before relaxing and in one cell of its face, in V, C at 1.1 Å, V at 2.3 Å"], "other_endings": [], "bonding": "shortest distance across 1.78 Å (V–O, the film's atom first); contacts within 1.17 times their covalent radii and 0.7 Å of both atoms' shortest: V–O 16.5 per nm² at 1.78–2.17 Å, V–Rh 5.0 per nm² at 2.17–2.59 Å, V–Cu 1.7 per nm² at 2.53 Å", "structure": {"cell_A": [[1.774, 5.691, 0.0], [-8.868, 5.691, 0.0], [0.0, 0.0, 48.0]], "symbols": "Cu Rh O O Cu Rh O O Cu Rh O O Cu Rh O O Cu Rh O O Cu Rh O O Cu Rh O O Cu Rh O O Cu Rh O O Cu Rh O O Cu Rh O O Cu Rh O O Cu Rh O O Cu Rh O O Cu Rh O O Cu Rh O O Cu Rh O O Cu Rh O O Cu Rh O O Cu Rh O O Cu Rh O O Cu Rh O O Cu Rh O O Cu Rh O O Cu Rh O O Cu Rh O O Cu Rh O O Cu Rh O O Cu Rh O O Cu Rh O O Al V C V Al V C V Al V C V Al V C V Al V C V Al V C V Al V C V Al V C V Al V C V Al V C V Al V C V Al V C V Al V C V Al V C V Al V C V Al V C V", "substrate_atoms": 120, "positions_from_the_learned_potential_A": [[-3.55, 5.69, 7.34], [-1.78, 2.85, 7.06], [-3.49, 3.91, 7.11], [-0.07, 1.78, 7.12], [-0.89, 5.69, 8.52], [-2.66, 8.54, 8.51], [-0.88, 3.86, 8.53], [-2.68, 1.83, 8.54], [-3.54, 5.69, 10.08], [-1.77, 2.84, 10.08], [-3.54, 3.87, 10.09], [-0.01, 1.82, 10.09], [-0.89, 5.69, 11.6], [-4.43, 2.85, 11.61], [-0.89, 3.86, 11.6], [-2.66, 1.83, 11.6], [-3.55, 5.69, 13.14], [-1.77, 2.85, 13.14], [-3.55, 3.86, 13.14], [0.0, 1.83, 13.14], [-0.89, 5.69, 14.68], [-4.43, 2.85, 14.68], [-0.89, 3.86, 14.68], [-2.66, 1.83, 14.68], [-3.55, 5.69, 16.22], [-1.77, 2.85, 16.22], [-3.55, 3.86, 16.22], [0.0, 1.83, 16.22], [-0.89, 5.69, 17.75], [-4.43, 2.85, 17.75], [-0.89, 3.86, 17.75], [-2.66, 1.83, 17.75], [-3.55, 5.69, 19.29], [-1.77, 2.85, 19.29], [-3.55, 3.86, 19.29], [0.0, 1.83, 19.29], [-0.89, 5.69, 20.82], [-4.43, 2.85, 20.82], [-0.89, 3.86, 20.82], [-2.66, 1.83, 20.82], [-3.55, 5.69, 22.36], [-1.77, 2.85, 22.36], [-3.55, 3.86, 22.36], [-0.0, 1.83, 22.36], [-0.8, 5.74, 23.85], [-2.68, 8.52, 23.91], [-0.84, 3.92, 23.81], [-2.64, 1.87, 23.91], [-3.65, 5.7, 25.32], [-1.74, 2.97, 25.38], [-3.61, 3.88, 25.39], [-0.04, 1.86, 25.41], [-0.73, 5.9, 26.56], [-4.11, 2.94, 27.17], [-0.92, 4.13, 26.84], [-2.46, 1.96, 26.84], [-4.62, 7.34, 28.2], [-2.53, 4.82, 27.99], [-4.36, 5.46, 28.39], [-0.35, 2.91, 29.0], [1.77, 5.69, 7.34], [-5.33, 8.54, 7.06], [-7.04, 9.6, 7.11], [-3.62, 7.48, 7.12], [-6.21, 5.69, 8.52], [0.88, 2.85, 8.51], [-4.42, 9.55, 8.53], [-6.22, 7.52, 8.54], [-8.86, 5.69, 10.08], [-5.32, 8.54, 10.08], [-7.09, 9.56, 10.09], [-3.55, 7.52, 10.09], [-6.21, 5.69, 11.6], [0.89, 2.85, 11.61], [-4.44, 9.55, 11.6], [-6.2, 7.52, 11.6], [-8.87, 5.69, 13.14], [-5.32, 8.54, 13.14], [-7.09, 9.55, 13.14], [-3.55, 7.52, 13.14], [-6.21, 5.69, 14.68], [-7.98, 8.54, 14.68], [-4.43, 9.55, 14.68], [-6.21, 7.52, 14.68], [-8.87, 5.69, 16.22], [-5.32, 8.54, 16.22], [-7.09, 9.55, 16.22], [-3.55, 7.52, 16.22], [-6.21, 5.69, 17.75], [-7.98, 8.54, 17.75], [-4.43, 9.55, 17.75], [-6.21, 7.52, 17.75], [-8.87, 5.69, 19.29], [-5.32, 8.54, 19.29], [-7.09, 9.55, 19.29], [-3.55, 7.52, 19.29], [-6.21, 5.69, 20.82], [-7.98, 8.54, 20.82], [-4.43, 9.55, 20.82], [-6.21, 7.52, 20.82], [-8.87, 5.69, 22.36], [-5.32, 8.54, 22.36], [-7.09, 9.55, 22.36], [-3.55, 7.52, 22.36], [-6.19, 5.68, 23.92], [-7.98, 8.54, 23.9], [-4.44, 9.54, 23.9], [-6.21, 7.51, 23.91], [1.69, 5.71, 25.34], [-5.33, 8.54, 25.45], [-7.14, 9.54, 25.46], [-3.58, 7.51, 25.44], [-6.46, 5.74, 26.76], [0.82, 3.13, 27.18], [-4.34, 9.62, 26.86], [-6.31, 7.55, 26.95], [-8.77, 5.91, 27.77], [-5.74, 9.51, 28.37], [0.39, 5.93, 29.06], [-3.48, 2.28, 29.06], [-2.47, 5.19, 40.94], [-2.11, 3.52, 38.76], [-0.85, 4.7, 37.67], [-2.48, 5.17, 36.57], [-2.12, 3.51, 34.44], [-2.46, 5.15, 32.27], [-0.85, 4.68, 31.21], [-2.11, 3.5, 29.97], [-4.46, 7.32, 40.94], [-4.1, 5.65, 38.76], [-2.85, 6.84, 37.67], [-4.48, 7.31, 36.57], [-4.12, 5.64, 34.44], [-4.47, 7.31, 32.33], [-2.86, 6.83, 31.26], [-4.1, 5.66, 30.13], [-6.46, 9.45, 40.94], [-6.1, 7.79, 38.76], [-4.84, 8.97, 37.67], [-6.47, 9.44, 36.57], [-6.11, 7.78, 34.44], [-6.51, 9.46, 32.34], [-4.85, 8.99, 31.3], [-6.08, 7.87, 30.23], [0.42, 5.9, 40.94], [0.77, 4.23, 38.76], [-6.84, 11.11, 37.67], [0.4, 5.89, 36.57], [0.76, 4.22, 34.44], [0.39, 5.86, 32.3], [-6.85, 11.1, 31.27], [0.73, 4.21, 30.03], [-3.35, 2.34, 40.94], [-1.22, 6.36, 38.76], [-1.74, 1.86, 37.67], [-3.37, 2.33, 36.57], [-1.23, 6.35, 34.44], [-3.34, 2.33, 32.31], [-1.74, 1.85, 31.26], [-1.19, 6.37, 30.1], [-5.35, 4.47, 40.94], [-3.22, 8.5, 38.76], [-3.74, 3.99, 37.67], [-5.36, 4.46, 36.57], [-3.23, 8.49, 34.44], [-5.35, 4.47, 32.3], [-3.73, 3.99, 31.21], [-3.17, 8.43, 30.16], [-7.34, 6.61, 40.94], [-6.99, 4.94, 38.76], [-5.73, 6.13, 37.67], [-7.36, 6.6, 36.57], [-7.0, 4.93, 34.44], [-7.37, 6.62, 32.32], [-5.72, 6.14, 31.23], [-7.04, 4.94, 30.2], [-0.47, 3.05, 40.94], [-0.11, 1.38, 38.76], [-7.73, 8.26, 37.67], [-0.49, 3.04, 36.57], [-0.13, 1.37, 34.44], [-0.48, 3.05, 32.29], [-7.72, 8.26, 31.25], [-0.17, 1.38, 30.15]], "relaxed_positions_A": [[-3.55, 5.69, 7.34], [-1.78, 2.85, 7.06], [-3.49, 3.91, 7.11], [-0.07, 1.78, 7.12], [-0.89, 5.69, 8.52], [-2.66, 8.54, 8.51], [-0.88, 3.86, 8.53], [-2.68, 1.83, 8.54], [-3.54, 5.69, 10.08], [-1.77, 2.84, 10.08], [-3.54, 3.87, 10.09], [-0.01, 1.82, 10.09], [-0.89, 5.69, 11.6], [-4.43, 2.85, 11.61], [-0.89, 3.86, 11.6], [-2.66, 1.83, 11.6], [-3.55, 5.69, 13.14], [-1.77, 2.85, 13.14], [-3.55, 3.86, 13.14], [0.0, 1.83, 13.14], [-0.89, 5.69, 14.68], [-4.43, 2.85, 14.68], [-0.89, 3.86, 14.68], [-2.66, 1.83, 14.68], [-3.55, 5.69, 16.22], [-1.77, 2.85, 16.22], [-3.55, 3.86, 16.22], [0.0, 1.83, 16.22], [-0.89, 5.69, 17.75], [-4.43, 2.85, 17.75], [-0.89, 3.86, 17.75], [-2.66, 1.83, 17.75], [-3.55, 5.69, 19.29], [-1.77, 2.85, 19.29], [-3.55, 3.86, 19.29], [0.0, 1.83, 19.29], [-0.89, 5.69, 20.82], [-4.43, 2.85, 20.82], [-0.89, 3.86, 20.82], [-2.66, 1.83, 20.82], [-3.55, 5.69, 22.36], [-1.77, 2.85, 22.36], [-3.55, 3.86, 22.36], [0.0, 1.83, 22.36], [-0.82, 5.74, 23.86], [-2.67, 8.53, 23.91], [-0.85, 3.92, 23.82], [-2.64, 1.87, 23.92], [-3.62, 5.73, 25.34], [-1.74, 2.96, 25.39], [-3.61, 3.9, 25.39], [-0.05, 1.87, 25.41], [-0.71, 5.89, 26.57], [-4.14, 2.94, 27.15], [-0.9, 4.11, 26.84], [-2.49, 1.95, 26.84], [-4.71, 7.31, 28.22], [-2.52, 4.74, 27.98], [-4.35, 5.44, 28.38], [-0.34, 2.87, 28.99], [1.77, 5.69, 7.34], [-5.33, 8.54, 7.06], [-7.04, 9.6, 7.11], [-3.62, 7.48, 7.12], [-6.21, 5.69, 8.52], [0.88, 2.85, 8.51], [-4.42, 9.55, 8.53], [-6.22, 7.52, 8.54], [-8.86, 5.69, 10.08], [-5.32, 8.54, 10.08], [-7.09, 9.56, 10.09], [-3.55, 7.52, 10.09], [-6.21, 5.69, 11.6], [0.89, 2.85, 11.61], [-4.44, 9.55, 11.6], [-6.2, 7.52, 11.6], [-8.87, 5.69, 13.14], [-5.32, 8.54, 13.14], [-7.09, 9.55, 13.14], [-3.55, 7.52, 13.14], [-6.21, 5.69, 14.68], [-7.98, 8.54, 14.68], [-4.43, 9.55, 14.68], [-6.21, 7.52, 14.68], [-8.87, 5.69, 16.22], [-5.32, 8.54, 16.22], [-7.09, 9.55, 16.22], [-3.55, 7.52, 16.22], [-6.21, 5.69, 17.75], [-7.98, 8.54, 17.75], [-4.43, 9.55, 17.75], [-6.21, 7.52, 17.75], [-8.87, 5.69, 19.29], [-5.32, 8.54, 19.29], [-7.09, 9.55, 19.29], [-3.55, 7.52, 19.29], [-6.21, 5.69, 20.82], [-7.98, 8.54, 20.82], [-4.43, 9.55, 20.82], [-6.21, 7.52, 20.82], [-8.87, 5.69, 22.36], [-5.32, 8.54, 22.36], [-7.09, 9.55, 22.36], [-3.55, 7.52, 22.36], [-6.2, 5.7, 23.91], [-7.98, 8.54, 23.9], [-4.43, 9.56, 23.88], [-6.21, 7.52, 23.91], [1.7, 5.72, 25.34], [-5.32, 8.56, 25.43], [-7.13, 9.55, 25.45], [-3.56, 7.54, 25.46], [-6.41, 5.75, 26.68], [0.82, 3.08, 27.19], [-4.35, 9.64, 26.82], [-6.27, 7.56, 26.91], [-8.66, 6.01, 27.78], [-5.71, 9.55, 28.37], [0.41, 5.9, 29.03], [-3.54, 2.24, 29.04], [-2.5, 5.16, 40.96], [-2.15, 3.49, 38.78], [-0.89, 4.68, 37.69], [-2.52, 5.15, 36.59], [-2.16, 3.48, 34.46], [-2.5, 5.12, 32.26], [-0.89, 4.65, 31.19], [-2.17, 3.42, 30.02], [-4.5, 7.29, 40.96], [-4.14, 5.62, 38.78], [-2.89, 6.81, 37.69], [-4.52, 7.28, 36.59], [-4.15, 5.62, 34.46], [-4.5, 7.28, 32.35], [-2.88, 6.81, 31.26], [-4.13, 5.65, 30.13], [-6.49, 9.43, 40.96], [-6.14, 7.76, 38.78], [-4.88, 8.94, 37.69], [-6.51, 9.42, 36.59], [-6.15, 7.75, 34.46], [-6.53, 9.43, 32.36], [-4.9, 8.96, 31.29], [-6.13, 7.82, 30.25], [0.38, 5.87, 40.96], [0.74, 4.2, 38.78], [-6.88, 11.08, 37.69], [0.36, 5.86, 36.59], [0.72, 4.19, 34.46], [0.35, 5.84, 32.31], [-6.88, 11.08, 31.31], [0.71, 4.17, 30.06], [-3.39, 2.31, 40.96], [-1.26, 6.34, 38.78], [-1.78, 1.83, 37.69], [-3.41, 2.3, 36.59], [-1.27, 6.33, 34.46], [-3.39, 2.3, 32.33], [-1.78, 1.82, 31.26], [-1.17, 6.34, 30.09], [-5.39, 4.45, 40.96], [-3.25, 8.47, 38.78], [-3.77, 3.96, 37.69], [-5.4, 4.44, 36.59], [-3.27, 8.46, 34.46], [-5.38, 4.44, 32.3], [-3.77, 3.96, 31.2], [-3.22, 8.41, 30.16], [-7.38, 6.58, 40.96], [-7.02, 4.91, 38.78], [-5.77, 6.1, 37.69], [-7.4, 6.57, 36.59], [-7.04, 4.9, 34.46], [-7.4, 6.58, 32.35], [-5.75, 6.11, 31.25], [-7.09, 4.93, 30.22], [-0.51, 3.02, 40.96], [-0.15, 1.36, 38.78], [-7.76, 8.23, 37.69], [-0.53, 3.01, 36.59], [-0.16, 1.35, 34.46], [-0.53, 3.02, 32.29], [-7.74, 8.24, 31.29], [-0.16, 1.36, 30.17]], "largest_force_eV_per_A": 0.056}, "notes_on_the_results": {"warnings": ["Alone, the slab of CuRhO₂ has states deep in its gap, as a face that isn't fully reconstructed does. Its bare levels, the dipole and the work may therefore be far from a real surface's, and so may the line-up where the crystals hardly bond.", "The joined cell has rearranged, moving an atom of O in CuRhO₂ by 2.5 Å, and another search could end elsewhere.", "The crystals have begun to react or mix, and the values include that. These atoms have lost at least half of their shortest bonds to their own crystal, and are bonded to the other: 2 Rh of CuRhO₂ (from O to V), 3 O of CuRhO₂ (from Rh to V) and 1 Cu of CuRhO₂ (from O to V)."]}, "run_times": ["structure search with the learned potential PET-MAD and D3 (184 atoms): 595 s on 16 vCPUs (AMD EPYC).", "r²SCAN+rVV10 potentials and edges of a bulk crystal in our DFT code (4 atoms): 7 s on 16 vCPUs (AMD EPYC).", "HSE06 band edges of a bulk crystal in our DFT code (4 atoms): 7 s on 16 vCPUs (AMD EPYC).", "r²SCAN+rVV10 relaxation of a slab in our DFT code, 3 runs (64 to 184 atoms): 128 to 1,432 s each on 16 vCPUs (AMD EPYC, Intel Xeon).", "r²SCAN+rVV10 single point of a slab in our DFT code (184 atoms): 449 s on 60 vCPUs (Intel Xeon).", "r²SCAN+rVV10 single point of a slab in our DFT code, 2 runs (64 to 120 atoms): 116 to 271 s each on 16 vCPUs (Intel Xeon)."]}